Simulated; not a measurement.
{"formula": "La3NSe3", "space_group": "Pnma", "property": "infrared spectrum", "method": {"name": "r²SCAN+rVV10, from the harmonic vibrations at Γ and the Born charges, with the response to a field in r²SCAN", "program": "dft", "known_error": "In our tests of r²SCAN on 200 measured infrared and Raman lines of 41 crystals, half of the frequencies were within 1.6% and nine in ten within 7%, soft ones worst, but no intensity was compared with a measurement."}, "notes": ["By symmetry, the optical modes are 14Ag + 7B1g + 14B2g + 7B3g, seen in Raman spectra alone; 13B1u + 6B2u + 13B3u, seen in infrared spectra alone; and 7Au, seen in neither.", "Only a few kinds of bond are examined in naming a mode's motion, so it may also stretch others.", "The lines are at their harmonic, transverse frequencies. Stability away from Γ wasn't calculated. Intensities are areas, averaged over directions and for a mole of the formula as it's written. A relative one has the largest as 100, and is null where symmetry forbids the line. Brackets give the direction of the field that is absorbed. Only the main shares of the kinetic energy are given.", "The remaining notes are on the crystal's structure and ground state.", "The gap in r²SCAN+rVV10 is typically 20 to 30% too narrow, by our tests."], "caution": "The crystal's structure or ground state is in some doubt; see the notes after the results.", "structure": {"cell": {"a": 12.778, "b": 4.253, "c": 13.566}, "sites": [["La", "4c", 0.0322, 0.25, 0.1553], ["La", "4c", 0.0866, 0.25, 0.6288], ["La", "4c", 0.2204, 0.25, 0.8686], ["N", "4c", 0.0531, 0.25, 0.7966], ["Se", "4c", 0.0808, 0.25, 0.3924], ["Se", "4c", 0.2676, 0.25, 0.2001], ["Se", "4c", 0.3621, 0.25, 0.5039]], "relaxed_in": "r²SCAN+rVV10", "starting_structure": "a guess, made by putting other elements into another crystal's structure, and relaxing or resizing it with learned potentials"}, "values": {"infrared_active_lines": 32, "strongest_line_cm-1": 308, "its_intensity_km_per_mol": 1218, "total_intensity_km_per_mol": 5107, "highest_polar_longitudinal_frequency_cm-1": 497, "lines": [{"frequency_cm-1": 35, "symmetry": "Ag", "relative_intensity": null, "raman_active": true, "kinetic_energy": "La 65%, Se 33%"}, {"frequency_cm-1": 40, "symmetry": "B3u (∥ a)", "relative_intensity": 0, "raman_active": false, "kinetic_energy": "Se 54%, La 45%"}, {"frequency_cm-1": 41, "symmetry": "Au", "relative_intensity": null, "raman_active": false, "kinetic_energy": "La 66%, Se 32%"}, {"frequency_cm-1": 45, "symmetry": "B1g", "relative_intensity": null, "raman_active": true, "kinetic_energy": "La 71%, Se 28%"}, {"frequency_cm-1": 48, "symmetry": "B3g", "relative_intensity": null, "raman_active": true, "kinetic_energy": "La 67%, Se 31%"}, {"frequency_cm-1": 49, "symmetry": "B3u (∥ a)", "relative_intensity": 0, "raman_active": false, "kinetic_energy": "La 77%, Se 21%"}, {"frequency_cm-1": 50, "symmetry": "B2g", "relative_intensity": null, "raman_active": true, "kinetic_energy": "La 67%, Se 32%"}, {"frequency_cm-1": 56, "symmetry": "B1u (∥ c)", "relative_intensity": 0, "raman_active": false, "kinetic_energy": "La 53%, Se 46%"}, {"frequency_cm-1": 66, "symmetry": "Ag", "relative_intensity": null, "raman_active": true, "kinetic_energy": "La 66%, Se 34%"}, {"frequency_cm-1": 70, "symmetry": "Au", "relative_intensity": null, "raman_active": false, "kinetic_energy": "La 63%, Se 37%"}, {"frequency_cm-1": 70, "symmetry": "Ag", "relative_intensity": null, "raman_active": true, "kinetic_energy": "La 81%, Se 16%"}, {"frequency_cm-1": 73, "symmetry": "B2g", "relative_intensity": null, "raman_active": true, "kinetic_energy": "La 70%, Se 29%"}, {"frequency_cm-1": 74, "symmetry": "B1u (∥ c)", "relative_intensity": 2, "raman_active": false, "kinetic_energy": "La 75%, Se 25%"}, {"frequency_cm-1": 80, "symmetry": "B3g", "relative_intensity": null, "raman_active": true, "kinetic_energy": "La 67%, Se 33%"}, {"frequency_cm-1": 84, "symmetry": "B2u (∥ b)", "relative_intensity": 3, "raman_active": false, "kinetic_energy": "La 72%, Se 28%"}, {"frequency_cm-1": 87, "symmetry": "B1g", "relative_intensity": null, "raman_active": true, "kinetic_energy": "La 77%, Se 23%"}, {"frequency_cm-1": 89, "symmetry": "B2g", "relative_intensity": null, "raman_active": true, "kinetic_energy": "La 88%"}, {"frequency_cm-1": 89, "symmetry": "B3g", "relative_intensity": null, "raman_active": true, "kinetic_energy": "La 86%"}, {"frequency_cm-1": 90, "symmetry": "B1u (∥ c)", "relative_intensity": 2, "raman_active": false, "kinetic_energy": "La 51%, Se 49%"}, {"frequency_cm-1": 91, "symmetry": "B1g", "relative_intensity": null, "raman_active": true, "kinetic_energy": "La 84%, Se 16%"}, {"frequency_cm-1": 95, "symmetry": "Au", "relative_intensity": null, "raman_active": false, "kinetic_energy": "La 89%"}, {"frequency_cm-1": 96, "symmetry": "B2u (∥ b)", "relative_intensity": 6, "raman_active": false, "kinetic_energy": "La 89%"}, {"frequency_cm-1": 101, "symmetry": "B2g", "relative_intensity": null, "raman_active": true, "kinetic_energy": "Se 54%, La 45%"}, {"frequency_cm-1": 104, "symmetry": "Ag", "relative_intensity": null, "raman_active": true, "kinetic_energy": "Se 72%, La 27%"}, {"frequency_cm-1": 110, "symmetry": "B1u (∥ c)", "relative_intensity": 8, "raman_active": false, "kinetic_energy": "Se 51%, La 48%"}, {"frequency_cm-1": 110, "symmetry": "B3u (∥ a)", "relative_intensity": 11, "raman_active": false, "kinetic_energy": "Se 56%, La 44%"}, {"frequency_cm-1": 111, "symmetry": "B3u (∥ a)", "relative_intensity": 4, "raman_active": false, "kinetic_energy": "Se 59%, La 41%"}, {"frequency_cm-1": 112, "symmetry": "B2g", "relative_intensity": null, "raman_active": true, "kinetic_energy": "Se 63%, La 36%"}, {"frequency_cm-1": 116, "symmetry": "B1u (∥ c)", "relative_intensity": 5, "raman_active": false, "kinetic_energy": "Se 68%, La 31%"}, {"frequency_cm-1": 119, "symmetry": "Ag", "relative_intensity": null, "raman_active": true, "kinetic_energy": "Se 76%, La 23%"}, {"frequency_cm-1": 120, "symmetry": "B3u (∥ a)", "relative_intensity": 2, "raman_active": false, "kinetic_energy": "Se 71%, La 29%"}, {"frequency_cm-1": 120, "symmetry": "Ag", "relative_intensity": null, "raman_active": true, "kinetic_energy": "Se 54%, La 46%"}, {"frequency_cm-1": 121, "symmetry": "B2u (∥ b)", "relative_intensity": 0, "raman_active": false, "kinetic_energy": "Se 84%, La 16%"}, {"frequency_cm-1": 123, "symmetry": "B2g", "relative_intensity": null, "raman_active": true, "kinetic_energy": "Se 68%, La 31%"}, {"frequency_cm-1": 124, "symmetry": "Au", "relative_intensity": null, "raman_active": false, "kinetic_energy": "Se 83%, La 17%"}, {"frequency_cm-1": 124, "symmetry": "B1u (∥ c)", "relative_intensity": 10, "raman_active": false, "kinetic_energy": "Se 61%, La 38%"}, {"frequency_cm-1": 125, "symmetry": "B3u (∥ a)", "relative_intensity": 9, "raman_active": false, "kinetic_energy": "Se 52%, La 47%"}, {"frequency_cm-1": 128, "symmetry": "Ag", "relative_intensity": null, "raman_active": true, "kinetic_energy": "La 52%, Se 47%"}, {"frequency_cm-1": 128, "symmetry": "B1g", "relative_intensity": null, "raman_active": true, "kinetic_energy": "Se 92%"}, {"frequency_cm-1": 128, "symmetry": "B2g", "relative_intensity": null, "raman_active": true, "kinetic_energy": "Se 51%, La 49%"}, {"frequency_cm-1": 131, "symmetry": "B3g", "relative_intensity": null, "raman_active": true, "kinetic_energy": "Se 82%, La 18%"}, {"frequency_cm-1": 137, "symmetry": "B3u (∥ a)", "relative_intensity": 0, "raman_active": false, "kinetic_energy": "Se 53%, La 47%"}, {"frequency_cm-1": 137, "symmetry": "Au", "relative_intensity": null, "raman_active": false, "kinetic_energy": "Se 66%, La 34%"}, {"frequency_cm-1": 137, "symmetry": "B2u (∥ b)", "relative_intensity": 27, "raman_active": false, "kinetic_energy": "Se 68%, La 32%"}, {"frequency_cm-1": 138, "symmetry": "B1u (∥ c)", "relative_intensity": 2, "raman_active": false, "kinetic_energy": "La 51%, Se 49%"}, {"frequency_cm-1": 138, "symmetry": "B1g", "relative_intensity": null, "raman_active": true, "kinetic_energy": "Se 74%, La 25%"}, {"frequency_cm-1": 140, "symmetry": "B2g", "relative_intensity": null, "raman_active": true, "kinetic_energy": "Se 76%, La 22%"}, {"frequency_cm-1": 140, "symmetry": "B3g", "relative_intensity": null, "raman_active": true, "kinetic_energy": "Se 66%, La 33%"}, {"frequency_cm-1": 141, "symmetry": "Ag", "relative_intensity": null, "raman_active": true, "kinetic_energy": "Se 74%, La 25%"}, {"frequency_cm-1": 147, "symmetry": "Ag", "relative_intensity": null, "raman_active": true, "kinetic_energy": "La 61%, Se 39%"}, {"frequency_cm-1": 150, "symmetry": "Au", "relative_intensity": null, "raman_active": false, "kinetic_energy": "Se 69%, La 31%"}, {"frequency_cm-1": 150, "symmetry": "B3g", "relative_intensity": null, "raman_active": true, "kinetic_energy": "Se 72%, La 28%"}, {"frequency_cm-1": 150, "symmetry": "B2g", "relative_intensity": null, "raman_active": true, "kinetic_energy": "Se 73%, La 26%"}, {"frequency_cm-1": 151, "symmetry": "B2u (∥ b)", "relative_intensity": 20, "raman_active": false, "kinetic_energy": "Se 72%, La 28%"}, {"frequency_cm-1": 152, "symmetry": "B1g", "relative_intensity": null, "raman_active": true, "kinetic_energy": "Se 65%, La 35%"}, {"frequency_cm-1": 154, "symmetry": "B1u (∥ c)", "relative_intensity": 0, "raman_active": false, "kinetic_energy": "La 49%, Se 49%"}, {"frequency_cm-1": 162, "symmetry": "B3u (∥ a)", "relative_intensity": 8, "raman_active": false, "kinetic_energy": "Se 55%, La 45%"}, {"frequency_cm-1": 163, "symmetry": "B2g", "relative_intensity": null, "raman_active": true, "kinetic_energy": "Se 67%, La 32%"}, {"frequency_cm-1": 165, "symmetry": "B1u (∥ c)", "relative_intensity": 11, "raman_active": false, "kinetic_energy": "Se 66%, La 34%"}, {"frequency_cm-1": 166, "symmetry": "Ag", "relative_intensity": null, "raman_active": true, "kinetic_energy": "Se 76%, La 23%"}, {"frequency_cm-1": 168, "symmetry": "B3u (∥ a)", "relative_intensity": 5, "raman_active": false, "kinetic_energy": "La 60%, Se 39%"}, {"frequency_cm-1": 170, "symmetry": "Ag", "relative_intensity": null, "raman_active": true, "kinetic_energy": "Se 67%, La 33%"}, {"frequency_cm-1": 171, "symmetry": "B3u (∥ a)", "relative_intensity": 0, "raman_active": false, "kinetic_energy": "Se 53%, La 46%"}, {"frequency_cm-1": 177, "symmetry": "B1u (∥ c)", "relative_intensity": 0, "raman_active": false, "kinetic_energy": "Se 62%, La 36%"}, {"frequency_cm-1": 182, "symmetry": "Ag", "relative_intensity": null, "raman_active": true, "kinetic_energy": "La 90%"}, {"frequency_cm-1": 185, "symmetry": "B2g", "relative_intensity": null, "raman_active": true, "kinetic_energy": "La 80%, Se 19%"}, {"frequency_cm-1": 195, "symmetry": "B2g", "relative_intensity": null, "raman_active": true, "kinetic_energy": "Se 55%, La 44%"}, {"frequency_cm-1": 200, "symmetry": "B1u (∥ c)", "relative_intensity": 0, "raman_active": false, "kinetic_energy": "La 64%, Se 36%"}, {"frequency_cm-1": 201, "symmetry": "B3u (∥ a)", "relative_intensity": 3, "raman_active": false, "kinetic_energy": "La 53%, Se 47%"}, {"frequency_cm-1": 306, "symmetry": "Au", "relative_intensity": null, "raman_active": false, "kinetic_energy": "N 97%", "motion": "stretches La–N"}, {"frequency_cm-1": 308, "symmetry": "B3g", "relative_intensity": null, "raman_active": true, "kinetic_energy": "N 97%", "motion": "stretches La–N"}, {"frequency_cm-1": 308, "symmetry": "B2u (∥ b)", "relative_intensity": 100, "raman_active": false, "kinetic_energy": "N 98%", "motion": "stretches La–N"}, {"frequency_cm-1": 311, "symmetry": "B1g", "relative_intensity": null, "raman_active": true, "kinetic_energy": "N 98%", "motion": "stretches La–N"}, {"frequency_cm-1": 397, "symmetry": "Ag", "relative_intensity": null, "raman_active": true, "kinetic_energy": "N 96%", "motion": "stretches La–N"}, {"frequency_cm-1": 400, "symmetry": "B3u (∥ a)", "relative_intensity": 48, "raman_active": false, "kinetic_energy": "N 95%", "motion": "stretches La–N"}, {"frequency_cm-1": 419, "symmetry": "B1u (∥ c)", "relative_intensity": 74, "raman_active": false, "kinetic_energy": "N 95%", "motion": "stretches La–N"}, {"frequency_cm-1": 427, "symmetry": "B2g", "relative_intensity": null, "raman_active": true, "kinetic_energy": "N 93%", "motion": "stretches La–N"}, {"frequency_cm-1": 446, "symmetry": "B3u (∥ a)", "relative_intensity": 33, "raman_active": false, "kinetic_energy": "N 96%", "motion": "stretches La–N"}, {"frequency_cm-1": 458, "symmetry": "Ag", "relative_intensity": null, "raman_active": true, "kinetic_energy": "N 95%", "motion": "stretches La–N"}, {"frequency_cm-1": 468, "symmetry": "B1u (∥ c)", "relative_intensity": 24, "raman_active": false, "kinetic_energy": "N 95%", "motion": "stretches La–N"}, {"frequency_cm-1": 487, "symmetry": "B2g", "relative_intensity": null, "raman_active": true, "kinetic_energy": "N 94%", "motion": "stretches La–N"}]}, "ground_state": {"method": "r²SCAN+rVV10", "program": "dft", "energy_above_hull_meV_per_atom": 0, "magnetic_order": "none"}, "notes_on_the_results": {"notes": ["The Born charges, as means over directions and each element's atoms, are 4.00 for La, −3.95 for N and −2.69 for Se. A line's dipole needn't follow from the mean Born charges, since their principal values run from −3.10 to −2.17 for Se.", "The remaining notes are on the crystal's structure and ground state.", "Learned potentials relaxed some other structures of this formula and put them higher, and DFT didn't calculate them, so one may still be lower."]}, "run_times": {"this_property": ["r²SCAN+rVV10 finite-difference Γ-point phonons with their ground state (28 atoms, 32 k-points): 15 min on 16 vCPUs (Intel Xeon).", "r²SCAN DFPT permittivity and Born charges with their ground state (28 atoms, 32 k-points, further k-points of its own for the field's response): 2.5 min on 16 vCPUs (Intel Xeon).", "Together these used 4.7 vCPU-hours."]}}